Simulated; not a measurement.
{"formula": "Hf2PdPt", "space_group": "Pmn2_1", "property": "orbital make-up of the electronic states", "method": {"name": "r²SCAN, with Löwdin's projections of the states", "program": "our DFT code", "known_error": "In our tests on 61 crystals, our DFT code and VASP agreed within 0.05 eV on a centre and 1 point on a share nine times in ten, but another choice of orbitals often changes a share by 10 to 60% of itself, and typically moves a centre by 0.1 eV, or by 0.3 for an early metal's d and 0.7 for a metal's p."}, "notes": ["Our DFT code projects the states on free atoms' orbitals, made orthogonal by Löwdin's method, and our own script averages over energy, so counts and shares are approximate.", "A shell's centre is the mean energy of the middle 80% of its filled states, over all its element's atoms, and its marks are the means around their 10% and 90% points. Its count includes its share of the bonds, so a formally empty shell has one too.", "Energies are from the Fermi level, and states are counted down to −12 eV, or −17 for Hf 5d. A shell may have gaps between its marks, so its centre is a mean and needn't be a level. Weight in a distant band can pull a mark far out, and the centre too.", "Densities of states are of both spins, and are converged to about 5%, except beside narrow peaks and in dips. Those at the Fermi level are averaged over about 0.1 eV, so beside a steep edge they take in its tail.", "The rest of the states lies in shells that aren't named, such as most elements' outer s, or in no orbital, as between the atoms. Most metals' empty p shells aren't projected on, so their neighbours' counts and shares take in part of that weight.", "These states are calculated without spin–orbit coupling, which would split Hf 5d and Pt 5d."], "caution": "The crystal's structure or ground state is in some doubt; see the notes after the results.", "structure": {"cell": {"a": 4.392, "b": 6.251, "c": 5.405}, "sites": [["Hf", "2a", 0, 0.0706, 0], ["Hf", "2a", 0, 0.5757, 0.2085], ["Pd", "2a", 0, 0.7014, 0.6924], ["Pt", "2a", 0, 0.2077, 0.513]], "relaxed_in": "r²SCAN", "starting_structure": "a guess, made by putting other elements into another crystal's structure, and relaxing or resizing it with learned potentials"}, "values": {"filled_shells": {"Hf 5d": {"electrons_per_atom": 2.9, "centre_eV": -2.78, "lower_mark_eV": -5.6, "upper_mark_eV": -0.3}, "Pd 4d": {"electrons_per_atom": 9.1, "centre_eV": -4.09, "lower_mark_eV": -5.5, "upper_mark_eV": -2.8}, "Pt 5d": {"electrons_per_atom": 8.8, "centre_eV": -4.33, "lower_mark_eV": -5.5, "upper_mark_eV": -2.8}}, "states_at_the_fermi_level_per_eV_per_atom": 0.6, "mean_states_per_eV_per_atom_in_ranges_from_the_fermi_level": {"−1.5 to 0 eV": 0.57, "−0.3 to 0 eV": 0.67, "0 to 0.3 eV": 0.57, "0 to 1.5 eV": 0.71}, "shares_at_the_fermi_level_percent": {"Hf 5d": 65, "Pd 4d": 4, "Pt 5d": 4, "the rest": 27}, "states_at_the_fermi_level_per_eV_per_atom_of_its_element": {"Hf 5d": 0.78, "Pd 4d": 0.11, "Pt 5d": 0.099}}, "ground_state": {"method": "r²SCAN", "program": "our DFT code", "energy_above_hull_meV_per_atom": 7, "magnetic_order": "none"}, "notes_on_the_results": {"notes": ["Within 1.5 eV of the Fermi level the density of states, per eV and atom and averaged over about 0.1 eV, is highest (1.17) at the upper end of that range. Within 1.5 eV of the Fermi level it is lowest (0.39) at +0.80 eV.", "The remaining notes are on the crystal's structure and ground state.", "Learned potentials relaxed some other structures of this formula and put them higher, and DFT didn't calculate them, so one may still be lower."]}, "run_times": {"this_property": ["Our DFT code, r²SCAN single point with density of states (8 atoms, 336 k-points, 1,980-point k-mesh for the density of states): 1.8 min on 16 vCPUs (Intel Xeon)."]}}